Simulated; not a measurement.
{"formula": "Y3Au2In9", "space_group": "Immm", "property": "orbital make-up of the electronic states", "method": {"name": "r²SCAN, with Löwdin's projections of the states", "program": "our DFT code", "known_error": "In our tests on 61 crystals, our DFT code and VASP agreed within 0.05 eV on a centre and 1 point on a share nine times in ten, but another choice of orbitals often changes a share by 10 to 60% of itself, and typically moves a centre by 0.1 eV, or by 0.3 for an early metal's d and 0.7 for a metal's p."}, "notes": ["Our DFT code projects the states on free atoms' orbitals, made orthogonal by Löwdin's method, and our own script averages over energy, so counts and shares are approximate.", "A shell's centre is the mean energy of the middle 80% of its filled states, over all its element's atoms, and its marks are the means around their 10% and 90% points. Its count includes its share of the bonds, so a formally empty shell has one too.", "Energies are from the Fermi level, and states are counted down to −12 eV, or −17 for Y 4d, In 5s and In 5p. A shell may have gaps between its marks, so its centre is a mean and needn't be a level. Weight in a distant band can pull a mark far out, and the centre too.", "Densities of states are of both spins, and are converged to about 5%, except beside narrow peaks and in dips. Those at the Fermi level are averaged over about 0.1 eV, so beside a steep edge they take in its tail.", "The rest of the states lies in shells that aren't named, such as most elements' outer s, or in no orbital, as between the atoms. Most metals' empty p shells aren't projected on, so their neighbours' counts and shares take in part of that weight.", "The d shell of Y is wide enough to take in part of the neighbours' states, so its weight in the filled states and at the Fermi level can be too high.", "These states are calculated without spin–orbit coupling, which would split Au 5d and In 5p."], "values": {"filled_shells": {"Y 4d": {"electrons_per_atom": 2.1, "centre_eV": -2.14, "lower_mark_eV": -6.4, "upper_mark_eV": -0.3}, "Au 5d": {"electrons_per_atom": 9.6, "centre_eV": -5.26, "lower_mark_eV": -6.2, "upper_mark_eV": -3.9}, "In 5s": {"electrons_per_atom": 1.1, "centre_eV": -6.14, "lower_mark_eV": -9.1, "upper_mark_eV": -1.9}, "In 5p": {"electrons_per_atom": 2.2, "centre_eV": -3.45, "lower_mark_eV": -7.6, "upper_mark_eV": -0.9}}, "states_at_the_fermi_level_per_eV_per_atom": 0.3, "mean_states_per_eV_per_atom_in_ranges_from_the_fermi_level": {"−1.5 to 0 eV": 0.4, "−0.3 to 0 eV": 0.3, "0 to 0.3 eV": 0.3, "0 to 1.5 eV": 0.44}, "shares_at_the_fermi_level_percent": {"Y 4d": 42, "In 5p": 34, "In 5s": 14, "Au 5d": 4, "the rest": 6}, "states_at_the_fermi_level_per_eV_per_atom_of_its_element": {"Y 4d": 0.59, "Au 5d": 0.081, "In 5s": 0.066, "In 5p": 0.16}}, "structure": {"cell": {"a": 4.521, "b": 11.507, "c": 12.956}, "sites": [["Y", "2a", 0, 0, 0], ["Y", "4i", 0, 0, 0.3193], ["Au", "4h", 0, 0.1883, 0.5], ["In", "2d", 0.5, 0, 0.5], ["In", "8l", 0, 0.284, 0.1367], ["In", "8l", 0, 0.3771, 0.3488]], "relaxed_in": "r²SCAN", "starting_structure": "a guess, made by putting other elements into a known structure and scaling its cell"}, "ground_state": {"method": "r²SCAN", "program": "our DFT code", "energy_above_hull_meV_per_atom": 100, "magnetic_order": "none"}, "notes_on_the_results": {"notes": ["Within 1.5 eV of the Fermi level the density of states, per eV and atom and averaged over about 0.1 eV, is highest (0.65) at the upper end of that range. Within 1.5 eV of the Fermi level it is lowest (0.29) at +0.15 eV."]}, "run_times": {"this_property": ["Our DFT code, r²SCAN single point with density of states (14 atoms, 9×9×9 k-mesh, 16×16×16 k-mesh for the density of states): 90 s on 16 vCPUs (AMD EPYC)."]}}